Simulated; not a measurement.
{"material": "P4/mmm FePt(100) on R-3m CaCN₂(01-12)", "family": "metals on semiconductors and insulators", "design": {"substrate": "CaCN2", "film": "FePt", "fit": 1}, "method": "One abrupt interface between two stoichiometric slabs in vacuum, at 0 K, with the film strained to the substrate. Indices are on the axes of each space group's standard setting. Each crystal was relaxed beforehand in r²SCAN+rVV10 in VASP. The learned potential PET-MAD ranked its faces and endings, and with D3 chose the arrangement, and but for magnetic metals and some other magnets set the film's thinning and inner displacements and each slab's far face, which DFT holds as they are. r²SCAN+rVV10 in our DFT code (PAW, 480 eV, dipole correction) relaxed up to 6 Å on each side of the interface, and the same atoms of each slab alone, for up to three pairs of endings. The values are those of the pair with the highest work of separation less the cost of its two cuts, which is the potential's less what the bare slabs gain in DFT. Band edges are those of the unstrained bulk crystals in HSE06, plus any spin–orbit shift from r²SCAN in VASP, lined up by the atoms' potentials in each slab's middle, and followed to the interface along any field there.", "check_against_measurements": {"summary": "The barriers were compared with published measurements on 249 pairs, whatever face was measured and with a pair's two barriers related by its measured gap, and were 0.45 eV off for electrons and 0.53 for holes (root mean square), with the largest misses on wide gaps. Their differences between two substrates under one metal beat predicting none, though for electrons only narrowly without the gaps of over 5 eV, but those between two metals on one substrate didn't: they were 0.44 eV off against 0.38, though 70% of those measured at 0.2 eV or more had the right sign. The works were compared with those of 62 pairs, mostly from liquid drops on ceramics or glass and then raised by 28% (the median by which the solid metals' calculated surface energies exceed their liquids' measured surface tensions), and were 0.76 J/m² too high on average, most of all on nitrides, SiC and diamond, and their differences were worse than predicting none (1.04 against 0.54 J/m²). The dipole is unchecked. Where two metals' barriers were calculated to differ by 0.65 eV or more, the measured difference was typically a third of that, so a ranking of metals is the calculation's, and may not hold in real contacts. The 25 electron barriers that were calculated at 0.6 eV or less, with 1.5 eV or more for holes, were 0.5 eV too low on average. About a fifth of the library was added after this comparison: most of its magnets, ordered alloys and semimetals, every crystal of over 24 atoms, and those with Pr, Nd or a noble gas. Eleven electron barriers with those metals, seven of them Cr's, were then 0.77 eV off, or 0.43 without Cr on BN, which was 2.2 eV too low. Three more were stopped unfinished.", "properties": {"electron barrier": {"bar": "missed, with an error in a change of substrate of 0.63 eV, against a bar of 0.40 and 1.31 for predicting no change", "least_change_taken_as_resolved": "0.65 eV"}, "hole barrier": {"bar": "missed, with an error in a change of substrate of 0.80 eV, against a bar of 0.40 and 1.71 for predicting no change", "least_change_taken_as_resolved": "0.8 eV"}}, "failed": {"a barrier's change between two metals on one substrate": "an error of 0.44 eV, against a bar of 0.40 and 0.38 for predicting no change", "work of separation": "an error in a change of 1.04 J/m², against a bar of 0.45 and 0.54 for predicting no change"}}, "known_limit": "Against measurements of liquid metals on crystals with a gap, this method's works of separation did worse than predicting no change. They are those of ideal, clean faces, and can be many times the measured ones, above all on diamond, SiC and nitrides. Our DFT code often warns that a k-mesh, which is shifted off Γ, lacks the crystal's symmetry. For 107 bulk crystals with that warning, the HSE06 gaps were within 0.1 eV of VASP's. Its effect on the slabs is untested.", "warnings": ["Nothing tests how far the two crystals would react in time, or whether this interface could be grown. Other faces, endings or oxygen contents can give very different values."], "substrate": {"formula": "CaCN2", "space_group": "R-3m", "lattice_lengths_A": [3.667, 3.667, 14.834], "face": "(01-12)", "cells_in_the_ending": 1, "outer_planes_before_relaxing": "N, CaC at 0.5 Å, N at 1.0 Å, N at 2.9 Å", "on_the_relaxed_bare_face": "each element's outermost atom lies at a depth of 0.0 Å for N, 0.4 Å for C and 0.4 Å for Ca", "hse06_gap_eV": 4.85, "r2scan_rvv10_gap_without_spin_orbit_coupling_eV": 3.92, "spin_orbit_coupling_included": false, "bare_ionisation_energy_eV": 5.4, "bare_electron_affinity_eV": 0.55}, "film": {"formula": "FePt", "space_group": "P4/mmm", "lattice_lengths_A": [2.727, 2.727, 3.709], "face": "(100)", "cells_in_the_ending": 1, "outer_planes_before_relaxing": "Fe, Pt at 1.4 Å, Fe at 2.7 Å", "on_the_relaxed_bare_face": "each element's outermost atom lies at a depth of 0.0 Å for Fe and 1.1 Å for Pt", "note": "The lattice lengths are the unstrained crystal's, and the bare levels the strained film's.", "bare_work_function_eV": 3.89}, "fit": "2 cells of FePt(100) on 1 of CaCN₂(01-12), with [001] along [2-1-10], in 19.7 Å² and 48 atoms; the film is strained by −1.1% and −1.4% in the plane and +1.4% along its normal", "values": {"electron_barrier_eV": 2.25, "hole_barrier_eV": 2.6, "work_of_separation_J_per_m2": 1.2, "shortest_distance_across_A": 2.06, "interface_dipole_eV": 1.09}, "standard_errors": {}, "definitions": {"electron_barrier_eV": "The substrate's conduction edge less the Fermi level.", "hole_barrier_eV": "The Fermi level less the substrate's valence edge.", "work_of_separation_J_per_m2": "The energy to part the interface into two relaxed slabs, with the film still strained.", "shortest_distance_across_A": "The shortest distance between an atom of the substrate and one of the film.", "interface_dipole_eV": "How far joining raises the film's levels against the substrate's, from where a common vacuum level puts them."}, "search": ["the learned potential PET-MAD, with D3's dispersion, relaxed 32 placings of 2 pairs of endings, and has a work of separation of 2.53 J/m² for this one", "CaCN₂ ends, before relaxing and in one cell of its face, in N, CaC at 0.5 Å, N at 1.0 Å, N at 2.9 Å", "FePt ends, before relaxing and in one cell of its face, in Fe, Pt at 1.4 Å, Fe at 2.7 Å", "FePt's (100) is (110) on the fcc-like axes that are often used for it", "the potential has no spin, and was given Cr in place of Fe", "in the search, ferromagnetic FePt kept its bulk's structure throughout"], "other_endings": ["in the same DFT with FePt ending in Pt, Fe at 1.4 Å, Pt at 2.7 Å, which ranks 0.05 J/m² behind: electron barrier 2.51 eV, hole barrier 2.35 eV, dipole +1.85 eV and work of separation 1.41 J/m², with a bare work function of 4.91 eV for FePt and Pt–N nearest across (its joined cell's furthest atom, of N, moved 0.22 Å)"], "bonding": "shortest distance across 2.06 Å (Fe–N, the film's atom first); contacts within 1.17 times their covalent radii and 0.7 Å of both atoms' shortest: Fe–N 10.1 per nm² at 2.06–2.14 Å, Fe–C 10.1 per nm² at 2.23 Å, Pt–Ca 5.1 per nm² at 3.32 Å", "structure": {"cell_A": [[3.667, 0.0, 0.0], [0.0, 5.379, 0.0], [0.0, 0.0, 46.08]], "symbols": "N Ca C N N Ca C N N Ca C N N Ca C N N Ca C N N Ca C N N Ca C N Pt Fe Pt Fe Pt Fe Pt Fe Pt Fe Pt Fe Pt Fe Pt Fe Pt Fe Pt Fe", "substrate_atoms": 28, "positions_from_the_learned_potential_A": [[1.84, 1.68, 6.86], [0.0, 3.15, 7.3], [1.84, 0.52, 7.23], [1.84, 4.72, 7.62], [3.67, 2.97, 9.7], [1.84, 4.52, 10.12], [0.0, 1.83, 10.16], [0.0, 0.7, 10.63], [1.83, 4.2, 12.58], [0.0, 0.38, 13.07], [1.83, 3.07, 13.07], [1.83, 1.94, 13.55], [0.0, 0.07, 15.5], [1.83, 1.63, 15.99], [0.0, 4.32, 15.99], [3.67, 3.19, 16.47], [1.83, 1.32, 18.42], [0.0, 2.88, 18.91], [1.83, 0.19, 18.91], [1.83, 4.44, 19.39], [3.67, 2.65, 21.42], [1.84, 4.18, 21.79], [0.0, 1.49, 21.78], [0.0, 0.32, 22.17], [1.84, 4.45, 24.79], [0.0, 0.56, 24.54], [1.84, 3.25, 25.25], [1.84, 2.01, 24.87], [3.67, 0.55, 39.22], [1.83, 4.59, 37.84], [3.67, 0.55, 36.45], [1.83, 4.59, 35.07], [3.67, 0.55, 33.69], [1.83, 4.59, 32.31], [3.67, 0.55, 30.92], [1.83, 4.59, 29.54], [3.67, 0.55, 28.16], [1.83, 4.59, 26.78], [3.67, 3.24, 39.22], [1.83, 1.9, 37.84], [3.67, 3.24, 36.45], [1.83, 1.9, 35.07], [3.67, 3.24, 33.69], [1.83, 1.9, 32.31], [3.67, 3.24, 30.92], [1.83, 1.9, 29.54], [3.67, 3.24, 28.16], [1.83, 1.9, 26.78]], "relaxed_positions_A": [[1.84, 1.68, 6.86], [0.0, 3.15, 7.3], [1.84, 0.52, 7.23], [1.84, 4.72, 7.62], [3.67, 2.97, 9.7], [1.84, 4.52, 10.12], [0.0, 1.83, 10.16], [0.0, 0.7, 10.63], [1.83, 4.2, 12.58], [0.0, 0.38, 13.07], [1.83, 3.07, 13.07], [1.83, 1.94, 13.55], [0.0, 0.07, 15.5], [1.83, 1.63, 15.99], [0.0, 4.32, 15.99], [3.67, 3.19, 16.47], [1.83, 1.32, 18.42], [0.0, 2.88, 18.91], [1.83, 0.19, 18.91], [1.83, 4.44, 19.39], [3.67, 2.63, 21.35], [1.83, 4.14, 21.83], [-0.0, 1.46, 21.7], [-0.0, 0.29, 22.07], [1.83, 4.41, 24.49], [0.0, 0.53, 24.49], [1.83, 3.19, 24.8], [1.83, 1.96, 24.58], [3.67, 0.53, 38.91], [1.83, 4.56, 37.53], [3.67, 0.53, 36.15], [1.83, 4.56, 34.77], [3.67, 0.53, 33.38], [1.83, 4.56, 32.0], [3.67, 0.53, 30.64], [1.83, 4.57, 29.3], [3.67, 0.52, 27.81], [1.83, 4.47, 26.63], [3.67, 3.22, 38.91], [1.83, 1.87, 37.53], [3.67, 3.22, 36.15], [1.83, 1.87, 34.77], [3.67, 3.22, 33.38], [1.83, 1.87, 32.0], [3.67, 3.22, 30.66], [1.83, 1.86, 29.31], [3.67, 3.22, 27.91], [1.83, 1.94, 26.65]], "largest_force_eV_per_A": 0.057}, "run_times": ["structure search with the learned potential PET-MAD and D3 (48 atoms): 150 s on 16 vCPUs (AMD EPYC).", "r²SCAN+rVV10 potentials and edges of a bulk crystal in our DFT code (4 atoms): 5 s on 16 vCPUs (AMD EPYC).", "HSE06 band edges of a bulk crystal in our DFT code (4 atoms): 8 s on 16 vCPUs (Intel Xeon).", "r²SCAN+rVV10 relaxation of a slab in our DFT code, 5 runs (20 to 48 atoms): 17 to 691 s each on 16 vCPUs (AMD EPYC, Intel Xeon).", "r²SCAN+rVV10 single point of a slab in our DFT code, 5 runs (20 to 48 atoms): 44 to 215 s each on 16 vCPUs (AMD EPYC, Intel Xeon)."]}